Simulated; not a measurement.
{"formula": "MnGa3", "space_group": "Pnma", "property": "plasma frequency and Fermi velocity", "method": {"name": "r²SCAN", "program": "The DFT code and BoltzTraP2 26.3.1", "known_error": "In our tests on 28 metals, its plasma frequencies missed the measured ones by 13% in the median and were mostly too high, most of all in the magnets Fe and FeSn, at 1.7 and 2.6 times the measured."}, "notes": ["BoltzTraP2 interpolated the bands from 635 irreducible k-points. The sums over the Fermi surface are at 300 K, without spin–orbit coupling. The plasma frequency is Drude's, unscreened. All electrons are taken to have one mean free path λ, which isn't calculated. Correlations that make electrons heavier are left out.", "These are the figures of the magnetic order that is given, and can change much with that order.", "The remaining notes are on the crystal's structure and ground state.", "r²SCAN can give a metal moments that are too large, or that the real one lacks, and can choose the wrong order."], "caution": "The crystal's structure or ground state is in some doubt; see the notes after the results.", "structure": {"cell": {"a": 6.174, "b": 8.116, "c": 5.061}, "sites": [["Mn", "4c", 0.1548, 0.25, 0.1266], ["Ga", "4c", 0.5236, 0.25, 0.8752], ["Ga", "8d", 0.1852, 0.5292, 0.8964]], "relaxed_in": "r²SCAN", "starting_structure": "a guess, made by putting other elements into a known structure and scaling its cell"}, "values": {"plasma_frequency_eV": 2.68, "rms_fermi_velocity_1e5_m_per_s": 3.6, "resistivity_times_mean_free_path_1e-16_ohm_m2": 27.1, "lowest_plasma_frequency_eV": 2.18, "highest_plasma_frequency_eV": 3.14, "resistivity_times_mean_free_path_along_best_axis_1e-16_ohm_m2": 21.8, "resistivity_times_mean_free_path_along_worst_axis_1e-16_ohm_m2": 33.9}, "ground_state": {"method": "r²SCAN", "program": "dft", "energy_above_hull_meV_per_atom": 77, "magnetic_order": "antiferromagnetic"}, "notes_on_the_results": {"notes": ["The plasma frequency is 3.14 eV along c, 2.62 along b and 2.18 along a, with a root mean square of 2.68. On their own k-mesh, these sums have 0.34 states per eV and atom at the Fermi level.", "The resistivity times λ is 21.8 × 10⁻¹⁶ Ω m² along c, 28.4 along b and 33.9 along a, with a harmonic mean of 27.1.", "The remaining notes are on the crystal's structure and ground state.", "Another structure of this formula, one built by analogy with a form of FeGa₃, in space group P4_2/mnm, lies 11 meV per atom below the crystal."]}, "run_times": {"this_property": ["r²SCAN single point with band energies, 5 runs (16 atoms, 336 k-points, spin-polarised): from 42 s (bands at 102 k-points) to 77 s (bands at 320 k-points) on 16 vCPUs (AMD EPYC), summing to 5.2 min.", "BoltzTraP2, band interpolation and Boltzmann transport, 3 runs (16 atoms): from 3 s (14 bands, 250 irreducible k-points) to 7 s (14 bands, 635 irreducible k-points) on 4 vCPUs, summing to 14 s.", "Together these used 84 vCPU-minutes."]}}